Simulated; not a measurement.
{"formula": "FeNiPt4", "space_group": "Cmmm", "property": "orbital make-up of the electronic states", "method": {"name": "r²SCAN, with Löwdin's projections of the states", "program": "our DFT code", "known_error": "In our tests on 61 crystals, our DFT code and VASP agreed within 0.05 eV on a centre and 1 point on a share nine times in ten, but another choice of orbitals often changes a share by 10 to 60% of itself, and typically moves a centre by 0.1 eV, or by 0.3 for an early metal's d and 0.7 for a metal's p."}, "notes": ["Our DFT code projects the states on free atoms' orbitals, made orthogonal by Löwdin's method, and our own script averages over energy, so counts and shares are approximate.", "A shell's centre is the mean energy of the middle 80% of its filled states, over all its element's atoms, and its marks are the means around their 10% and 90% points. Its count includes its share of the bonds, so a formally empty shell has one too.", "Energies are from the Fermi level, and states are counted down to −12 eV. A shell may have gaps between its marks, so its centre is a mean and needn't be a level. Weight in a distant band can pull a mark far out, and the centre too.", "Densities of states are of both spins, and are converged to about 5%, except beside narrow peaks and in dips. Those at the Fermi level are averaged over about 0.1 eV, so beside a steep edge they take in its tail.", "The rest of the states lies in shells that aren't named, such as most elements' outer s, or in no orbital, as between the atoms. Most metals' empty p shells aren't projected on, so their neighbours' counts and shares take in part of that weight.", "These states are calculated without spin–orbit coupling, which would split Pt 5d.", "The remaining notes are on the crystal's structure and ground state.", "r²SCAN can give a metal moments that are too large, or that the real one lacks, and can choose the wrong order."], "values": {"filled_shells": {"Fe 3d": {"electrons_per_atom": 6.4, "centre_eV": -4.06, "lower_mark_eV": -6.0, "upper_mark_eV": -1.4}, "Ni 3d": {"electrons_per_atom": 8.7, "centre_eV": -2.34, "lower_mark_eV": -4.6, "upper_mark_eV": -0.9}, "Pt 5d": {"electrons_per_atom": 9.0, "centre_eV": -3.57, "lower_mark_eV": -6.1, "upper_mark_eV": -1.1}}, "states_at_the_fermi_level_per_eV_per_atom": 0.53, "mean_states_per_eV_per_atom_in_ranges_from_the_fermi_level": {"−1.5 to 0 eV": 1.14, "−0.3 to 0 eV": 0.51, "0 to 0.3 eV": 0.62, "0 to 1.5 eV": 0.8}, "shares_at_the_fermi_level_percent": {"Pt 5d": 50, "Ni 3d": 22, "Fe 3d": 12, "the rest": 16}, "states_at_the_fermi_level_per_eV_per_atom_of_its_element": {"Fe 3d": 0.39, "Ni 3d": 0.69, "Pt 5d": 0.4}}, "structure": {"cell": {"a": 3.874, "b": 11.269, "c": 3.879}, "sites": [["Fe", "2a", 0, 0, 0], ["Ni", "2c", 0.5, 0, 0.5], ["Pt", "4i", 0, 0.3448, 0], ["Pt", "4j", 0, 0.1581, 0.5]], "relaxed_in": "r²SCAN", "starting_structure": "a guess, made by putting other elements into another crystal's structure, and relaxing or resizing it with learned potentials"}, "ground_state": {"method": "r²SCAN", "program": "our DFT code", "energy_above_hull_meV_per_atom": 0, "magnetic_order": "ferromagnetic"}, "notes_on_the_results": {"notes": ["Within 1.5 eV of the Fermi level the density of states, per eV and atom and averaged over about 0.1 eV, is highest (1.79) at −1.25 eV. Within 1.5 eV of the Fermi level it is lowest (0.40) at the upper end of that range."]}, "run_times": {"this_property": ["Our DFT code, r²SCAN single point with density of states (6 atoms, 900 k-points, 5,508-point k-mesh for the density of states, spin-polarised): 55 s on 16 vCPUs (AMD EPYC)."]}}